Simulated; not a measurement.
{"formula": "Fe2Bi3", "space_group": "R-3c", "property": "magnetocrystalline anisotropy and orbital moments", "method": {"name": "r²SCAN with spin–orbit coupling, in the projected form, by second variation, summed by tetrahedra, without the spins' canting", "program": "dft", "known_error": "On 20 ferromagnetic metals in our tests, given their measured structures and orders, it had the measured easy direction for 16 and the anisotropy constant within a factor of two for 10, but another order can reverse its sign. r²SCAN has no unique form for spins that can tilt. On 60 random magnets with small cells, in the DFT code but with smearing, older PAW data and coarser k-meshes, the spin–orbit part in its multicollinear form, which we trust less, differed from the projected form's by a median of 21%, and had the other sign for 6."}, "notes": ["With so heavy an element, second variation can be a third off a self-consistent result.", "The anisotropy is for 0 K, and includes the dipolar energy. We haven't tested the orbital moments against measurements.", "The remaining notes are on the crystal's structure and ground state.", "r²SCAN can give a metal moments that are too large, or that the real one lacks, and can choose the wrong order."], "structure": {"cell": {"a": 7.046, "c": 16.691}, "sites": [["Fe", "12c", 0, 0, 0.1756], ["Bi", "18e", 0.353, 0, 0.25]], "relaxed_in": "r²SCAN", "starting_structure": "a guess, made by putting other elements into a known structure and scaling its cell"}, "values": {"anisotropy_constant_MJ_per_m3": 4.37, "anisotropy_energy_meV_per_magnetic_atom": 1.6, "easy_axis": "c", "direction_is_clear_of_the_k_point_error": true, "orbital_moments_μB": {"spins along c": {"Fe": 0.205, "Bi": 0.006}, "spins along a": {"Fe": 0.178, "Bi": 0.009}}}, "ground_state": {"method": "r²SCAN", "program": "dft", "energy_above_hull_meV_per_atom": 324, "magnetic_order": "antiferromagnetic"}, "notes_on_the_results": {"notes": ["In the calculated order, spins are parallel out to 2.48 Å, and opposed in all of the Fe–Fe pairs at 4.08 Å and in all at 4.93 Å. The real crystal's pattern can be another.", "Spin–orbit coupling is added to the collinear state by second variation. In r²SCAN the spin moments within atomic spheres are Fe ±2.81 μB.", "The easy axis is c. Spins at right angles to it, along a, cost 1.63 meV per magnetic atom more, so K = 4.37 MJ/m³, to within about 0.20 from the k-points and how they are summed.", "In meV per magnetic atom, the energy along a less that along c is made of +1.43 from spin–orbit coupling in second variation with smearing, +0.15 from removing the smearing and +0.05 from the dipolar fields between the atoms (without a sample's shape). Half the change in each element's spin–orbit energy is Fe +0.35, Bi +0.96. That splits what two elements cause together equally between them, and would add up to the first part if second order were exact.", "Orbital moments are means over a site's atoms, projected on orthogonalised (Löwdin) atomic orbitals, in second variation, and positive where parallel to the atom's spin.", "The dipolar part is summed over the spin density of the run without spin–orbit coupling. It leaves out each atom's field on itself, taking an atom to be all the points that lie nearest to it.", "In its projected form, r²SCAN sees the spin density only along the direction that is being tested, so a tilt of the spins away from that direction has no exchange field. Symmetry lets the spins cant when they lie along some of these directions. The projected form leaves out the energy of that canting, which can exceed the whole anisotropy, and reverse its sign.", "The finest k-mesh has 6,561 points. The directions' energies are summed on it by tetrahedra, which have no smearing but converge more slowly with the k-mesh. The density, the spin and orbital moments and the elements' shares have a Gaussian smearing of 0.1 eV. The PAW data and the cutoff, of 561 eV, are the defaults of the DFT code."]}, "run_times": {"this_property": ["r²SCAN single point (10 atoms, 243 k-points, spin-polarised): 58 s on 4 vCPUs (Intel Xeon).", "NumPy and SciPy, dipolar sum over the spin density: 8 s on 4 vCPUs (Intel Xeon).", "r²SCAN single point with force-theorem magnetic anisotropy, continued from the converged state, 2 runs (10 atoms, 243 k-points, spin-polarised): 6.9 min (1,944-point k-mesh for the non-self-consistent bands) and 18 min (6,561-point k-mesh for the non-self-consistent bands) on 4 vCPUs (Intel Xeon).", "Together these used 1.7 vCPU-hours."]}}